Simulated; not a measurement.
{"property": "segregation of a dopant, solute or vacancy to a planar fault", "host": "TaSi2", "host_structure": "C40", "fault": "stacking fault on (0 0 0 1), with a shift of 1/6[2 -1 -1 0]", "guest": "Pd on a site of Ta", "series": ["Guests on sites of Ta at the stacking fault on (0 0 0 1), with a shift of 1/6[2 -1 -1 0] in C40 TaSi2"], "definition": "A segregation energy is that of the cell with the guest at a site, less that with it at the reference, 12.1 Å from the fault's middle. A negative one means that the fault binds the guest.", "method": "r²SCAN, with plane waves and PAW, in a fixed periodic cell of 144 sites, in which the faults lie 26 Å apart and the guest 9.6 Å from its images. The learned potential PET-MAD, which knows no charge, relaxed 15 starts, with the guest or its neighbours pushed off each site. r²SCAN relaxed every atom, from each ideal site, keeping each start's symmetry. The plane waves faded out smoothly about a cutoff of 390 eV, with Gaussian smearing of 0.2 eV, and energies are taken to zero width. It was relaxed on 3×3×1 k-points, and its energy is on 8×8×2. The DFT code's search for lower electronic states ran on each final structure, on the coarser mesh, and included magnetic ones. PBEsol and RPBE repeated the main sites as single points on r²SCAN's structures, at 360 and 360 eV. The structures were scaled by 0.998 for PBEsol and 1.011 for RPBE, which brings the pure host to that functional's own volume. There is no spin–orbit coupling, and no vibration or temperature. Neighbours are listed out to 3.11 Å, or to 1.22 times the nearest one's distance if that is more.", "known_errors": "These segregation energies haven't been checked against measurements. Wider or longer cells, or denser k-meshes, moved the energies of ten substitutional solutes in nonmagnetic elemental metals by 0.005 eV (5%) on average, and at most by 0.02. Larger cells weren't tried in compounds. A search with three times the starts and no symmetry changed one of 13 cases drawn at random, none of them an interstitial, by over 0.01 eV. That was Ni in TiN, by 0.06, which can leave its site in several directions. A metal's expansion is an estimate, corrected by the finer mesh's stress and a guessed stiffness, and can differ by 0.05 Å from its relaxed structure's.", "segregation_energy_on_the_site_nearest_the_fault's_middle_eV": {"r2SCAN": 0.303, "PBEsol": 0.291, "RPBE": 0.269}, "agreement": "The methods agree on the sign. They span 0.034, or 12% of their mean size.", "lowest_site_near_the_fault": {"height_ang": -1.16, "segregation_energy_eV": {"r2SCAN": -0.377, "PBEsol": -0.36, "RPBE": -0.334}}, "sites": [{"height_ang": 1.11, "segregation_energy_eV": {"r2SCAN": 0.303, "PBEsol": 0.291, "RPBE": 0.269}, "r2SCAN": {"without_the_guest": {"neighbours_ang": "4 Si at 2.636, 4 Si at 2.745, 2 Si at 2.783", "bader_charge_e": 0.92}, "neighbours_ang": "2 Si at 2.599, 2 Si at 2.675, 2 Si at 2.819, 2 Si at 2.872, 2 Si at 2.877", "move_off_the_site_ang": 0.06, "bader_charge_e": -0.49, "segregation_on_the_coarser_mesh_eV": 0.313}}, {"height_ang": -1.16, "segregation_energy_eV": {"r2SCAN": -0.377, "PBEsol": -0.36, "RPBE": -0.334}, "r2SCAN": {"without_the_guest": {"neighbours_ang": "2 Si at 2.582, 2 Si at 2.677, 2 Si at 2.698, 2 Si at 2.718, 2 Si at 2.861", "bader_charge_e": 0.93}, "neighbours_ang": "2 Si at 2.576, 2 Si at 2.691, 2 Si at 2.755, 2 Si at 2.787, 2 Si at 2.931", "move_off_the_site_ang": 0.01, "bader_charge_e": -0.53, "segregation_on_the_coarser_mesh_eV": -0.393}}, {"height_ang": -3.3, "segregation_energy_eV": {"r2SCAN": -0.092}, "r2SCAN": {"without_the_guest": {"neighbours_ang": "2 Si at 2.615, 2 Si at 2.623, 4 Si at 2.713, 2 Si at 2.849", "bader_charge_e": 0.95}, "neighbours_ang": "2 Si at 2.609, 2 Si at 2.625, 2 Si at 2.754, 1 Si at 2.759, 1 Si at 2.768, 1 Si at 2.910, 1 Si at 2.920", "move_off_the_site_ang": 0.01, "bader_charge_e": -0.51, "segregation_on_the_coarser_mesh_eV": -0.115}}, {"height_ang": -12.06, "segregation_energy_eV": {"r2SCAN": -0.004}, "r2SCAN": {"without_the_guest": {"neighbours_ang": "4 Si at 2.604, 4 Si at 2.724, 2 Si at 2.825", "bader_charge_e": 0.94}, "neighbours_ang": "4 Si at 2.610, 3 Si at 2.763, 1 Si at 2.769, 1 Si at 2.896, 1 Si at 2.906", "move_off_the_site_ang": 0.01, "bader_charge_e": -0.5, "segregation_on_the_coarser_mesh_eV": -0.027}}, {"height_ang": 12.11, "role": "the reference", "stands_at_eV": 0.0, "r2SCAN": {"without_the_guest": {"neighbours_ang": "4 Si at 2.604, 4 Si at 2.724, 2 Si at 2.825", "bader_charge_e": 0.94}, "neighbours_ang": "2 Si at 2.607, 2 Si at 2.615, 2 Si at 2.761, 2 Si at 2.765, 2 Si at 2.898", "move_off_the_site_ang": 0.01, "bader_charge_e": -0.5}}], "change_in_the_fault's_energy_for_each_percent_of_those_sites_mJ_per_m2": {"about": "It's an estimate for dilute guests spread at random, with no segregation. One part sums the energies on the 3 atomic planes of Ta nearest the fault, and is uncertain by about 0.1, from the reference alone. The other is from the fault's own stress, as each per cent changes the lattice by −0.006%, taken as alike along all axes.", "r2SCAN": -1.6, "its_parts": {"from_the_sites": -1.3, "from_the_lattice": -0.3}}, "relaxation_volume_at_the_reference_from_the_cell's_pressure_r2SCAN_ang3": -0.7, "clean_fault_r2SCAN": {"energy_mJ_per_m2": 368, "expansion_along_the_normal_ang": 0.12, "volume_for_each_site_ang3": 14.46}, "perfect_crystal_r2SCAN": {"space_group": "P6_222 (180)", "unstrained_cell_to_which_the_indices_refer": {"a_ang": 4.776, "b_ang": 4.776, "c_ang": 6.558, "alpha": 90.0, "beta": 90.0, "gamma": 120.0}, "bulk_modulus_at_fixed_shape_and_sites_GPa": 196}, "structures_r2SCAN": {"about": "The atoms are those nearest the guest, in Å from it, with z along the fault's normal.", "cell_ang": [[9.552, 0.0, 0.0], [-4.776, 8.273, 0.0], [-1.194, 2.068, 26.35]], "at_a_height_of_1.11_ang": ["Pd 0.000 0.000 0.000", "Si 1.157 -0.760 2.198", "Si -1.162 0.760 2.199", "Si 1.143 -0.763 -2.294", "Si -1.149 0.759 -2.294", "Si 2.438 -1.412 -0.043", "Si -2.442 1.408 -0.044", "Si 2.487 1.432 -0.039", "Si -2.490 -1.434 -0.037", "Si -0.012 -2.877 -0.044", "Si 0.007 2.876 -0.044", "Ta 1.184 2.071 2.206", "Ta -1.188 -2.071 2.206", "Ta 1.188 2.066 -2.315", "Ta -1.195 -2.072 -2.316", "Si 1.218 -3.365 2.181", "Si -1.222 3.365 2.181", "Si -1.207 3.317 -2.277", "Si 1.201 -3.320 -2.277", "Si 3.599 0.749 2.191", "Si -3.603 -0.748 2.192", "Si 3.581 0.779 -2.289", "Si -3.588 -0.783 -2.289", "Si -0.059 1.411 4.385", "Si 0.055 -1.411 4.386", "Si -0.010 -1.288 -4.493", "Si 0.001 1.287 -4.493", "Ta 3.575 -2.054 2.227", "Ta -3.578 2.055 2.227"], "at_the_reference": ["Pd 0.000 0.000 0.000", "Si -1.158 -0.728 -2.217", "Si 1.165 0.730 -2.217", "Si -0.047 -1.367 2.228", "Si 0.050 1.369 2.228", "Si -2.364 -1.425 0.029", "Si -0.049 -2.762 -0.016", "Si 0.055 2.765 -0.016", "Si 2.369 1.427 0.030", "Si -2.508 1.451 0.006", "Si 2.513 -1.448 0.006", "Ta -1.189 2.082 -2.182", "Ta 1.196 -2.081 -2.183", "Ta -2.395 -0.007 2.197", "Ta 2.399 0.009 2.197", "Si -1.193 -3.385 -2.194", "Si 1.200 3.387 -2.194", "Si -2.332 -2.728 2.207", "Si 2.336 2.729 2.207", "Si -3.571 0.751 -2.188", "Si 3.577 -0.748 -2.187", "Si -2.433 2.720 2.200", "Si 2.438 -2.719 2.199", "Si 0.050 1.419 -4.390", "Si -0.042 -1.417 -4.390", "Si -1.200 -0.749 4.399", "Si 1.204 0.751 4.399", "Ta -3.558 -2.045 -2.173", "Ta 3.564 2.048 -2.172", "Ta -0.006 4.108 2.188"]}, "run_times": ["r²SCAN relaxation of the perfect crystal, in the DFT code (9 atoms): 55 s on 8 vCPUs (AMD EPYC).", "a search of a boundary's structures on the learned potential PET-MAD (36 atoms): 29 s on 16 vCPUs (AMD EPYC).", "r²SCAN relaxation of a fault, with single points of it and of the perfect crystal, in the DFT code (36 atoms): 494 s on 16 vCPUs (AMD EPYC).", "a search of a guest's sites and forms on the learned potential PET-MAD (144 atoms): 68 s on 16 vCPUs (AMD EPYC).", "r²SCAN runs of the wide cell without a guest, in the DFT code, 2 runs (144 atoms): 551 to 1,024 s each on 16 vCPUs (AMD EPYC 9755, Intel Xeon).", "r²SCAN relaxation and single point of a guest at one site, in the DFT code, 5 runs (144 atoms): 1,207 to 1,499 s each on 32 vCPUs (AMD EPYC 9755).", "PBEsol search for the perfect crystal's volume, in the DFT code (9 atoms): 19 s on 8 vCPUs (AMD EPYC).", "PBEsol single points on r²SCAN's structures, in the DFT code, 3 runs (144 atoms): 26 s each on one H100.", "RPBE search for the perfect crystal's volume, in the DFT code (9 atoms): 19 s on 8 vCPUs (AMD EPYC).", "RPBE single points on r²SCAN's structures, in the DFT code, 3 runs (144 atoms): 26 to 27 s each on one H100."]}